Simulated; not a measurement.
{"material": "Pnma YCrO₃(001) on F-43m GaP(110)", "family": "junctions of semiconductors and insulators", "design": {"substrate": "GaP", "film": "YCrO3", "fit": 1}, "method": "One abrupt interface between two stoichiometric slabs in vacuum, at 0 K, with the film strained to the substrate. Indices are on the axes of each space group's standard setting. Each crystal was relaxed beforehand in r²SCAN+rVV10 in VASP. The learned potential PET-MAD ranked its faces and endings, and with D3 chose the arrangement, and but for magnetic metals and some other magnets set the film's thinning and inner displacements and each slab's far face, which DFT holds as they are. r²SCAN+rVV10 in our DFT code (PAW, 480 eV, dipole correction) relaxed up to 6 Å on each side of the interface, and the same atoms of each slab alone, for up to three pairs of endings. The values are those of the pair with the highest work of separation less the cost of its two cuts, which is the potential's less what the bare slabs gain in DFT. Band edges are those of the unstrained bulk crystals in HSE06, plus any spin–orbit shift from r²SCAN in VASP, lined up by the atoms' potentials in each slab's middle, and followed to the interface along any field there.", "check_against_measurements": {"summary": "The valence offsets were compared with published measurements on 103 pairs, whatever face was measured, and the conduction offsets on 40, many of them derived from measured gaps. They were 0.91 and 0.93 eV off (root mean square). Half of the valence offsets were within 0.38 eV, but 19 missed by over 1 eV, and the worst by 3.9 eV. Sorted afterwards, those with a face that is said to be made neutral by a partly filled plane, or with a warning of a field, did no better than predicting no change, and those with a gap of over 6 eV were about 1.2 eV off. The work and the dipole are unchecked. About a fifth of the library was added after this comparison: most of its magnets, ordered alloys and semimetals, every crystal of over 24 atoms, and those with Pr, Nd or a noble gas.", "properties": {"valence offset": {"bar": "missed, with a mean error in a change of 0.92 eV, against a bar of 0.35 and 1.76 for predicting no change", "least_change_taken_as_resolved": "0.95 eV"}, "conduction offset": {"bar": "missed, with a mean error in a change of 0.70 eV, against a bar of 0.35 and 1.42 for predicting no change", "least_change_taken_as_resolved": "0.95 eV"}}}, "known_limit": "Our DFT code often warns that a k-mesh, which is shifted off Γ, lacks the crystal's symmetry. For 107 bulk crystals with that warning, the HSE06 gaps were within 0.1 eV of VASP's. Its effect on the slabs is untested.", "warnings": ["HSE06 can miss a magnet's gap by over 1 eV. It makes those of iron(III)'s and chromium(III)'s oxides too wide, and those of manganese(II)'s compounds too narrow.", "Nothing tests how far the two crystals would react in time, or whether this interface could be grown. Other faces, endings or oxygen contents can give very different values."], "substrate": {"formula": "GaP", "space_group": "F-43m", "lattice_lengths_A": [5.434, 5.434, 5.434], "face": "(110)", "cells_in_the_ending": 1, "outer_planes_before_relaxing": "GaP, GaP at 1.9 Å", "on_the_relaxed_bare_face": "each element's outermost atom lies at a depth of 0.0 Å for P and 0.6 Å for Ga", "hse06_gap_eV": 2.21, "r2scan_rvv10_gap_without_spin_orbit_coupling_eV": 1.79, "spin_orbit_coupling_included": true, "bare_ionisation_energy_eV": 5.75, "bare_electron_affinity_eV": 3.53}, "film": {"formula": "YCrO3", "space_group": "Pnma", "lattice_lengths_A": [5.527, 7.524, 5.227], "face": "(001)", "cells_in_the_ending": 1, "outer_planes_before_relaxing": "O₂, O at 0.5 Å, Y₂Cr₂ at 1.0 Å, O at 1.6 Å", "on_the_relaxed_bare_face": "each element's outermost atom lies at a depth of 0.0 Å for O, 0.8 Å for Y and 0.9 Å for Cr", "space_group_note": "The group is that without the spins. The cell was relaxed in a magnetic order of lower symmetry.", "note": "The lattice lengths are the unstrained crystal's, and the bare levels the strained film's.", "hse06_gap_eV": 4.43, "r2scan_rvv10_gap_without_spin_orbit_coupling_eV": 2.53, "spin_orbit_coupling_included": false, "bare_ionisation_energy_eV": 6.14, "bare_electron_affinity_eV": 1.7}, "fit": "1 cell of YCrO₃(001) on 2 of GaP(110), with [100] along [001], in 41.8 Å² and 110 atoms; the film is strained by +2.1% and −1.7% in the plane and −0.1% along its normal", "values": {"valence_offset_eV": -1.53, "conduction_offset_eV": 0.69, "work_of_separation_J_per_m2": 1.58, "shortest_distance_across_A": 1.97, "interface_dipole_eV": -1.14, "alignment": "straddling (type I), with the lower conduction edge in GaP and the higher valence edge in GaP"}, "standard_errors": {}, "definitions": {"valence_offset_eV": "The film's valence edge less the substrate's.", "conduction_offset_eV": "The film's conduction edge less the substrate's.", "work_of_separation_J_per_m2": "The energy to part the interface into two relaxed slabs, with the film still strained.", "shortest_distance_across_A": "The shortest distance between an atom of the substrate and one of the film.", "interface_dipole_eV": "How far joining raises the film's levels against the substrate's, from where a common vacuum level puts them."}, "search": ["the learned potential PET-MAD, with D3's dispersion, relaxed 32 placings, and has a work of separation of 1.58 J/m² for this one", "GaP ends, before relaxing and in one cell of its face, in GaP, GaP at 1.9 Å", "YCrO₃ ends, before relaxing and in one cell of its face, in O₂, O at 0.5 Å, Y₂Cr₂ at 1.0 Å, O at 1.6 Å", "the potential has no spin, and was given Ga in place of Cr"], "other_endings": [], "bonding": "shortest distance across 1.97 Å (O–Ga, the film's atom first); contacts within 1.17 times their covalent radii and 0.7 Å of both atoms' shortest: O–Ga 4.8 per nm² at 1.97 Å, Y–P 4.8 per nm² at 2.95–3.00 Å", "magnetism": ["bulk YCrO₃ is antiferromagnetic, with 2.8 µB on Cr, which came lowest from 4 collinear starts in VASP's r²SCAN before it was relaxed, by 7 meV for each magnetic atom; longer and non-collinear orders weren't tried, and the real crystal's may differ", "in our DFT code's spheres, which differ from VASP's, its magnetic atoms nearest the interface have 2.2 µB on Cr, against 2.2 µB on Cr at the bare face; inside the slab they have 2.3 µB on Cr", "YCrO₃'s cells are counted as magnetic ones, and its slab's moments needn't cancel", "YCrO₃'s edges leave out spin–orbit coupling", "with spins started as in the bulk, the joined cell has 0.0 µB, and its parts 0.0"], "moments_of_the_structures_atoms_bohr_magnetons": [0.0, -0.0, -0.0, -0.0, 0.0, 0.0, -0.0, -0.0, 0.0, 0.0, -0.0, -0.0, 0.0, -0.0, 0.0, 0.0, 0.0, 0.0, 0.0, -0.0, 0.0, 0.0, 0.0, -0.0, 0.0, -0.0, 0.0, -0.0, 0.0, -0.0, 0.0, 0.0, 0.0, 0.0, 0.0, 0.0, 0.0, -0.0, -0.0, 0.0, -0.04, 0.04, 0.0, -0.0, 2.25, -2.25, -0.0, 0.0, -0.0, 0.0, 0.01, -0.01, 0.0, 0.0, -2.3, 2.3, 0.0, 0.0, 0.0, -0.0, -0.0, 0.0, 0.0, -0.0, 2.33, -2.34, 0.0, -0.0, 0.0, -0.0, -0.0, -0.0, 0.0, 0.0, -2.33, 2.34, 0.0, 0.0, 0.0, -0.0, 0.0, -0.0, -0.0, -0.0, 2.33, -2.33, -0.0, 0.0, -0.0, 0.0, 0.0, -0.01, 0.0, -0.0, -2.31, 2.31, 0.0, -0.0, -0.0, 0.0, -0.01, 0.01, -0.0, -0.0, 2.25, -2.25, -0.0, -0.0, -0.02, 0.02], "structure": {"cell_A": [[0.0, 5.434, 0.0], [-7.685, 0.0, 0.0], [0.0, 0.0, 50.4]], "symbols": "Ga P Ga P Ga P Ga P Ga P Ga P Ga P Ga P Ga P Ga P Ga P Ga P Ga P Ga P Ga P Ga P Ga P Ga P Ga P Ga P O O O Y Cr Cr Y O O O O O O Y Cr Cr Y O O O O O O Y Cr Cr Y O O O O O O Y Cr Cr Y O O O O O O Y Cr Cr Y O O O O O O Y Cr Cr Y O O O O O O Y Cr Cr Y O O O", "substrate_atoms": 40, "positions_from_the_learned_potential_A": [[-1.93, 2.34, 7.45], [-3.85, 1.2, 6.85], [-3.84, 0.0, 8.9], [-1.92, 4.08, 8.98], [-1.92, 2.7, 10.91], [-3.84, 1.34, 10.87], [-3.84, 0.0, 12.81], [-1.92, 4.08, 12.81], [-1.92, 2.72, 14.73], [-3.84, 1.36, 14.73], [-3.84, 0.0, 16.65], [-1.92, 4.08, 16.65], [-1.92, 2.72, 18.57], [-3.84, 1.36, 18.57], [-3.84, 5.43, 20.49], [-1.92, 4.07, 20.48], [-1.92, 2.75, 22.43], [-3.84, 1.37, 22.39], [-3.9, 5.36, 24.22], [-1.92, 4.01, 24.4], [-5.77, 2.34, 7.45], [-0.01, 1.2, 6.85], [-0.0, 0.0, 8.9], [-5.77, 4.08, 8.98], [-5.76, 2.7, 10.91], [-0.0, 1.34, 10.87], [0.0, 0.0, 12.81], [-5.76, 4.08, 12.81], [-5.76, 2.72, 14.73], [0.0, 1.36, 14.73], [0.0, 0.0, 16.65], [-5.76, 4.08, 16.65], [-5.76, 2.72, 18.57], [0.0, 1.36, 18.57], [-0.0, 5.43, 20.49], [-5.77, 4.07, 20.49], [-5.76, 2.71, 22.41], [-0.01, 1.37, 22.39], [-7.63, 5.35, 24.22], [-5.76, 3.95, 24.38], [-0.17, 3.17, 43.55], [-3.67, 3.16, 43.55], [-5.76, 4.84, 43.1], [-1.92, 2.12, 42.77], [-3.88, 4.81, 42.63], [-7.65, 4.81, 42.63], [-5.76, 2.56, 42.76], [-1.92, 5.26, 42.44], [-7.29, 1.13, 41.7], [-4.24, 1.12, 41.69], [-7.33, 3.9, 40.97], [-4.2, 3.9, 40.97], [-1.92, 2.45, 40.62], [-5.77, 5.31, 40.21], [-3.85, 2.23, 40.07], [-7.68, 2.23, 40.07], [-1.92, 4.64, 39.98], [-5.77, 2.04, 39.52], [-0.45, 0.62, 39.03], [-3.39, 0.62, 39.03], [-0.43, 3.33, 38.47], [-3.43, 3.32, 38.46], [-5.76, 4.79, 38.0], [-1.92, 1.9, 37.55], [-3.84, 4.97, 37.45], [-7.68, 4.97, 37.45], [-5.76, 2.6, 37.35], [-1.92, 5.15, 36.9], [-7.25, 1.17, 36.43], [-4.25, 1.17, 36.44], [-7.25, 3.89, 35.85], [-4.25, 3.89, 35.85], [-1.92, 2.43, 35.39], [-5.76, 5.31, 34.93], [-3.84, 2.25, 34.84], [-7.68, 2.25, 34.84], [-1.92, 4.62, 34.74], [-5.76, 2.07, 34.29], [-0.43, 0.61, 33.82], [-3.43, 0.61, 33.83], [-0.43, 3.33, 33.24], [-3.43, 3.32, 33.24], [-5.76, 4.79, 32.78], [-1.92, 1.9, 32.33], [-3.84, 4.97, 32.23], [-7.68, 4.97, 32.23], [-5.76, 2.6, 32.13], [-1.92, 5.15, 31.68], [-7.27, 1.18, 31.25], [-4.26, 1.18, 31.24], [-7.28, 3.83, 30.62], [-4.24, 3.84, 30.61], [-1.92, 2.43, 30.04], [-5.76, 5.31, 29.77], [-3.85, 2.23, 29.58], [-7.68, 2.23, 29.58], [-1.93, 4.67, 29.52], [-5.76, 2.08, 29.04], [-0.16, 0.46, 28.82], [-3.68, 0.46, 28.81], [-0.31, 3.14, 27.73], [-3.53, 3.14, 27.73], [-5.76, 4.66, 27.47], [-1.92, 2.02, 26.57], [-3.84, 4.99, 27.18], [-7.68, 4.99, 27.18], [-5.76, 2.37, 26.85], [-1.92, 5.27, 27.07], [-7.48, 0.97, 25.89], [-4.04, 0.97, 25.89]], "relaxed_positions_A": [[-1.93, 2.34, 7.45], [-3.85, 1.2, 6.85], [-3.84, 0.0, 8.9], [-1.92, 4.08, 8.98], [-1.92, 2.7, 10.91], [-3.84, 1.34, 10.87], [-3.84, 0.0, 12.81], [-1.92, 4.08, 12.81], [-1.92, 2.72, 14.73], [-3.84, 1.36, 14.73], [-3.84, 0.0, 16.65], [-1.92, 4.08, 16.65], [-1.92, 2.72, 18.57], [-3.84, 1.36, 18.57], [-3.84, 5.45, 20.5], [-1.92, 4.09, 20.49], [-1.92, 2.8, 22.47], [-3.84, 1.41, 22.41], [-3.9, 5.44, 24.27], [-1.92, 4.05, 24.46], [-5.77, 2.34, 7.45], [-0.01, 1.2, 6.85], [-0.0, 0.0, 8.9], [-5.77, 4.08, 8.98], [-5.76, 2.7, 10.91], [-0.0, 1.34, 10.87], [0.0, 0.0, 12.81], [-5.76, 4.08, 12.81], [-5.76, 2.72, 14.73], [0.0, 1.36, 14.73], [0.0, 0.0, 16.65], [-5.76, 4.08, 16.65], [-5.76, 2.72, 18.57], [0.0, 1.36, 18.57], [-0.0, 5.45, 20.5], [-5.76, 4.09, 20.5], [-5.76, 2.76, 22.45], [-0.01, 1.41, 22.41], [-7.63, 5.44, 24.27], [-5.76, 4.0, 24.44], [-0.17, 3.11, 43.5], [-3.67, 3.11, 43.49], [-5.77, 4.79, 43.05], [-1.92, 2.06, 42.71], [-3.88, 4.76, 42.57], [-7.65, 4.76, 42.57], [-5.76, 2.5, 42.71], [-1.92, 5.2, 42.38], [-7.29, 1.07, 41.64], [-4.24, 1.07, 41.63], [-7.34, 3.85, 40.91], [-4.2, 3.84, 40.92], [-1.92, 2.4, 40.56], [-5.77, 5.25, 40.15], [-3.86, 2.17, 40.01], [-7.68, 2.17, 40.01], [-1.92, 4.58, 39.93], [-5.77, 1.99, 39.47], [-0.45, 0.56, 38.98], [-3.4, 0.56, 38.98], [-0.43, 3.27, 38.41], [-3.43, 3.27, 38.4], [-5.76, 4.73, 37.94], [-1.92, 1.84, 37.49], [-3.84, 4.91, 37.39], [-7.68, 4.91, 37.39], [-5.76, 2.54, 37.3], [-1.92, 5.09, 36.84], [-7.25, 1.11, 36.38], [-4.25, 1.12, 36.38], [-7.25, 3.83, 35.8], [-4.25, 3.83, 35.79], [-1.92, 2.37, 35.33], [-5.76, 5.26, 34.88], [-3.84, 2.19, 34.78], [-7.68, 2.19, 34.78], [-1.92, 4.56, 34.69], [-5.76, 2.02, 34.23], [-0.43, 0.55, 33.77], [-3.43, 0.55, 33.77], [-0.43, 3.27, 33.19], [-3.43, 3.27, 33.18], [-5.76, 4.73, 32.72], [-1.92, 1.84, 32.27], [-3.84, 4.91, 32.17], [-7.68, 4.91, 32.17], [-5.76, 2.54, 32.08], [-1.92, 5.09, 31.62], [-7.27, 1.13, 31.19], [-4.25, 1.13, 31.19], [-7.28, 3.79, 30.59], [-4.24, 3.8, 30.59], [-1.92, 2.35, 30.05], [-5.76, 5.23, 29.68], [-3.85, 2.17, 29.57], [-7.67, 2.17, 29.57], [-1.92, 4.56, 29.44], [-5.76, 2.03, 29.05], [-0.16, 0.41, 28.73], [-3.68, 0.41, 28.73], [-0.36, 3.15, 27.84], [-3.48, 3.15, 27.84], [-5.76, 4.63, 27.43], [-1.92, 2.0, 26.66], [-3.83, 4.94, 27.1], [-7.7, 4.94, 27.1], [-5.76, 2.33, 26.86], [-1.92, 5.25, 27.04], [-7.5, 1.09, 25.91], [-4.03, 1.09, 25.91]], "largest_force_eV_per_A": 0.041}, "run_times": ["structure search with the learned potential PET-MAD and D3 (110 atoms): 292 s on 16 vCPUs (AMD EPYC).", "r²SCAN+rVV10 potentials and edges of a bulk crystal in our DFT code, 2 runs (2 to 20 atoms): 3 to 12 s each on 16 vCPUs (AMD EPYC).", "HSE06 band edges of a bulk crystal in our DFT code, 2 runs (2 to 20 atoms): 8 to 19 s each on 16 vCPUs (AMD EPYC, Intel Xeon).", "r²SCAN+rVV10 relaxation of a slab in our DFT code, 3 runs (40 to 110 atoms): 17 to 859 s each on 16 vCPUs (AMD EPYC, Intel Xeon).", "r²SCAN+rVV10 single point of a slab in our DFT code, 3 runs (40 to 110 atoms): 19 to 261 s each on 16 vCPUs (AMD EPYC, Intel Xeon)."]}